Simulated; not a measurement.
{"formula": "HgP2", "space_group": "P2_1/c", "property": "elastic stiffness", "method": {"name": "r²SCAN, from the stresses under strains of about 1% with the atoms relaxed, at 0 K", "program": "dft", "known_error": "In our tests of r²SCAN on semiconductors and insulators without moments, the bulk modulus was typically 6% from the measured one (167 crystals), and the shear modulus 4%, mostly too high (57). The strained cells have tetrahedra with Blöchl's correction."}, "notes": ["The constants are the independent ones, in Voigt's notation, with x along a and y in the plane of a and b.", "The first three moduli are a polycrystal's, as Hill's means of Reuss's and Voigt's bounds, and they give the sound speeds and the Debye temperature. The hydrostatic bulk modulus is a single crystal's, in the limit of zero pressure. The minimum conductivity is Cahill's estimate of what vibrations alone would carry in the same solid fully disordered, at high temperature, and isn't the crystal's.", "An elastically stable crystal can still have unstable vibrations.", "The values leave out spin–orbit coupling."], "caution": "The crystal's structure or ground state is in some doubt; see the notes after the results.", "values": {"bulk_modulus_GPa": 60.9, "shear_modulus_GPa": 30.5, "young_modulus_GPa": 78.4, "poisson_ratio": 0.29, "elastically_stable": true, "elastic_constants_GPa": {"C11": 102, "C12": 52.4, "C13": 44.9, "C22": 101, "C23": 25.4, "C33": 104, "C44": 19.5, "C55": 37.7, "C66": 44.7, "C15": -5.2, "C25": 5.9, "C35": 4.4, "C46": 5.7}, "density_g_per_cm3": 6.26, "hydrostatic_bulk_modulus_GPa": 60.4, "bulk_modulus_bounds_GPa": [60.4, 61.4], "shear_modulus_bounds_GPa": [28.3, 32.7], "universal_anisotropy_index": 0.8, "bulk_over_shear_modulus": 2.0, "young_moduli_along_x_y_z_GPa": [62.4, 72.4, 83.1], "linear_compressibilities_along_x_y_z_per_TPa": [3.51, 6.48, 6.57], "longitudinal_sound_speed_km_per_s": 4.03, "transverse_sound_speed_km_per_s": 2.21, "mean_sound_speed_km_per_s": 2.46, "debye_temperature_K": 257, "minimum_lattice_thermal_conductivity_W_per_m_K": 0.58}, "structure": {"cell": {"a": 9.467, "b": 7.582, "c": 7.933, "beta": 102.1}, "sites": [["Hg", "4e", 0.0761, 0.2426, 0.3915], ["Hg", "4e", 0.4051, 0.5954, 0.2295], ["P", "4e", 0.0945, 0.7451, 0.9001], ["P", "4e", 0.2356, 0.5227, 0.4477], ["P", "4e", 0.2437, 0.5221, 0.9217], ["P", "4e", 0.3617, 0.5694, 0.7127]], "relaxed_in": "r²SCAN", "starting_structure": "a guess, made by putting other elements into another crystal's structure, and relaxing or resizing it with learned potentials"}, "ground_state": {"method": "r²SCAN", "program": "dft", "energy_above_hull_meV_per_atom": 16, "magnetic_order": "none"}, "notes_on_the_results": {"notes": ["The remaining notes are on the crystal's structure and ground state.", "The crystal lies 16 meV per atom above another structure of this formula, one built by analogy with a form of CdP₂, in space group Pna2_1.", "In r²SCAN, a gap as narrow as this crystal's is often half the real one, or less."]}, "run_times": {"this_property": ["r²SCAN relaxation in a fixed cell for the elastic constants, 9 runs (24 atoms, 384 k-points): from 64 s (5 steps) to 3.9 min (8 steps) on 16 vCPUs, summing to 19 min.", "r²SCAN single point for the elastic constants (24 atoms, 384 k-points): 1.7 min on 16 vCPUs (AMD EPYC).", "Together these used 5.6 vCPU-hours."]}}